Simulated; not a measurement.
{"series": "Single impacts of Cl on bare Si(100), with buckled dimers (p(2×2)), along the normal, aimed at a point 0.1 Å from the highest Si atom", "what_changes": "the impact's energy", "about": "These values are gathered from the members' own records, and the series may have further members that aren't given here. A pair of members is compared in the methods that have both. The methods disagree on it if two put it in opposite orders, each by more than any stated margin, and it's otherwise too close to tell if one is within that margin. Signs are counted likewise. A percentage is null where the mean size is within the margin. Agreement between methods doesn't show that they're right.", "quantities": [{"quantity": "the share of its energy that the projectile takes away, in %", "methods_and_checks": ["Each value is from one trajectory of a neutral atom into a slab at rest, by Born–Oppenheimer dynamics in VASP in the functional that is named. It hasn't been checked against measurements. The periodic cells are small, which can change what leaves and the damage. Such cells were tested against much larger ones with Ar, on a learned potential. Where either cell lost an atom off its top, both lost as many in about 70%. The counts of broken bonds differed by 28% of their mean. Bonds are judged by distance."], "members": [{"member": "5 eV", "note": "In r²SCAN: The Cl stays, and once relaxed lies 1.7 Å above the host's top, bonded to 1 Si (2.08 Å). Nothing leaves within 339 fs. Once relaxed, the slab's remaining atoms are within 0.6 Å of their places, and no bond between them is broken or new.", "r²SCAN": 0.0}, {"member": "25 eV", "note": "In r²SCAN: The Cl stays, and once relaxed lies 0.1 Å beneath the host's top, bonded to 1 Si (2.12 Å). Nothing leaves within 403 fs. Once relaxed, atoms of the slab that have moved by over 1 Å: 7 Si (the deepest began 5.5 Å beneath the host's top), of which 2 took a like atom's place. The furthest move is 4.48 Å. Bonds between its remaining atoms that are broken: 13 Si–Si. New ones: 17 Si–Si (2.31 to 2.67 Å). Its own record lists a doubt.", "r²SCAN": 0.0}]}, {"quantity": "the projectile's greatest depth beneath the host's highest atom, in Å", "methods_and_checks": ["Each value is from one trajectory of a neutral atom into a slab at rest, by Born–Oppenheimer dynamics in VASP in the functional that is named. It hasn't been checked against measurements."], "members": [{"member": "5 eV", "r²SCAN": -0.19}, {"member": "25 eV", "note": "Its own record lists a doubt.", "r²SCAN": 0.72}]}, {"quantity": "the greatest kinetic energy of any of the slab's atoms, in eV", "methods_and_checks": ["Each value is from one trajectory of a neutral atom into a slab at rest, by Born–Oppenheimer dynamics in VASP in the functional that is named. It hasn't been checked against measurements."], "members": [{"member": "5 eV", "r²SCAN": 7.66}, {"member": "25 eV", "note": "Its own record lists a doubt.", "r²SCAN": 25.57}]}, {"quantity": "the potential energy at the step with the greatest force on the projectile, in eV", "methods_and_checks": ["Single points in VASP on structures from one r²SCAN trajectory for each member, counted from the slab at rest and the projectile far away. All the methods share those structures, and what an impact leaves is partly chance, so their agreement doesn't make a jump between members a trend. No such energy has been checked against a measurement."], "members": [{"member": "5 eV", "r²SCAN": 0.25, "r²SCAN+rVV10": 0.16, "PBEsol": 0.03, "RPBE": 0.8}, {"member": "25 eV", "note": "Its own record lists a doubt.", "r²SCAN": 9.44, "r²SCAN+rVV10": 9.34, "PBEsol": 9.13, "RPBE": 10.11}], "agreement": {"margin": 0.2, "all methods": {"on_each_member's_sign": {"agree": 1, "disagree": 0, "too_close_to_tell": 1}, "on_each_pair's_order": {"agree": 1, "disagree": 0}}, "r²SCAN+rVV10 against r²SCAN": {"on_each_member's_sign": {"agree": 1, "disagree": 0, "too_close_to_tell": 1}, "on_each_pair's_order": {"agree": 1, "disagree": 0}, "mean_difference": -0.095, "mean_absolute_difference_as_percent_of_the_mean_size": 2.0, "mean_absolute_difference_in_changes_between_members_as_percent_of_their_mean_size": 0.1}, "PBEsol against r²SCAN": {"on_each_member's_sign": {"agree": 1, "disagree": 0, "too_close_to_tell": 1}, "on_each_pair's_order": {"agree": 1, "disagree": 0}, "mean_difference": -0.265, "mean_absolute_difference_as_percent_of_the_mean_size": 5.5, "mean_absolute_difference_in_changes_between_members_as_percent_of_their_mean_size": 1.0}, "RPBE against r²SCAN": {"on_each_member's_sign": {"agree": 2, "disagree": 0}, "on_each_pair's_order": {"agree": 1, "disagree": 0}, "mean_difference": 0.61, "mean_absolute_difference_as_percent_of_the_mean_size": 12.6, "mean_absolute_difference_in_changes_between_members_as_percent_of_their_mean_size": 1.3}}}, {"quantity": "the lasting energy of the relaxed slab and of all that left it, in eV", "methods_and_checks": ["Single points in VASP on structures from one r²SCAN trajectory for each member, counted from the slab at rest and the projectile far away. All the methods share those structures, and what an impact leaves is partly chance, so their agreement doesn't make a jump between members a trend. No such energy has been checked against a measurement. The periodic cells are small, which can change what leaves and the damage. Such cells were tested against much larger ones with Ar, on a learned potential. Where either cell lost an atom off its top, both lost as many in about 70%. The counts of broken bonds differed by 28% of their mean. Bonds are judged by distance."], "members": [{"member": "5 eV", "note": "One k-point couples the damage to its periodic images, so each method's value includes +0.13 eV, by which a shifted 2×2 mesh changes r²SCAN's on the same structures.", "r²SCAN": -3.83, "r²SCAN+rVV10": -3.94, "PBEsol": -3.79, "RPBE": -3.18}, {"member": "25 eV", "note": "One k-point couples the damage to its periodic images, so each method's value includes +1.06 eV, by which a shifted 2×2 mesh changes r²SCAN's on the same structures. Its own record lists a doubt.", "r²SCAN": 4.72, "r²SCAN+rVV10": 4.53, "PBEsol": 2.95, "RPBE": 4.25}], "agreement": {"margin": 0.3, "all methods": {"on_each_member's_sign": {"agree": 2, "disagree": 0}, "on_each_pair's_order": {"agree": 1, "disagree": 0}}, "r²SCAN+rVV10 against r²SCAN": {"on_each_member's_sign": {"agree": 2, "disagree": 0}, "on_each_pair's_order": {"agree": 1, "disagree": 0}, "mean_difference": -0.15, "mean_absolute_difference_as_percent_of_the_mean_size": 3.5, "mean_absolute_difference_in_changes_between_members_as_percent_of_their_mean_size": 0.9}, "PBEsol against r²SCAN": {"on_each_member's_sign": {"agree": 2, "disagree": 0}, "on_each_pair's_order": {"agree": 1, "disagree": 0}, "mean_difference": -0.865, "mean_absolute_difference_as_percent_of_the_mean_size": 21.2, "mean_absolute_difference_in_changes_between_members_as_percent_of_their_mean_size": 21.2}, "RPBE against r²SCAN": {"on_each_member's_sign": {"agree": 2, "disagree": 0}, "on_each_pair's_order": {"agree": 1, "disagree": 0}, "mean_difference": 0.09, "mean_absolute_difference_as_percent_of_the_mean_size": 13.1, "mean_absolute_difference_in_changes_between_members_as_percent_of_their_mean_size": 13.1}}}]}